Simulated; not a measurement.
{"material": "P4/mmm MnIr(110) on P6₃mc CdSe(11-20)", "family": "metals on semiconductors and insulators", "design": {"substrate": "CdSe", "film": "MnIr", "fit": 1}, "method": "One abrupt interface between two stoichiometric slabs in vacuum, at 0 K, with the film strained to the substrate. Indices are on the axes of each space group's standard setting. Each crystal was relaxed beforehand in r²SCAN+rVV10 in VASP. The learned potential PET-MAD ranked its faces and endings, and with D3 chose the arrangement, and but for magnetic metals and some other magnets set the film's thinning and inner displacements and each slab's far face, which DFT holds as they are. r²SCAN+rVV10 in our DFT code (PAW, 480 eV, dipole correction) relaxed up to 6 Å on each side of the interface, and the same atoms of each slab alone, for up to three pairs of endings. The values are those of the pair with the highest work of separation less the cost of its two cuts, which is the potential's less what the bare slabs gain in DFT. Band edges are those of the unstrained bulk crystals in HSE06, plus any spin–orbit shift from r²SCAN in VASP, lined up by the atoms' potentials in each slab's middle, and followed to the interface along any field there.", "check_against_measurements": {"summary": "The barriers were compared with published measurements on 249 pairs, whatever face was measured and with a pair's two barriers related by its measured gap, and were 0.45 eV off for electrons and 0.53 for holes (root mean square), with the largest misses on wide gaps. Their differences between two substrates under one metal beat predicting none, though for electrons only narrowly without the gaps of over 5 eV, but those between two metals on one substrate didn't: they were 0.44 eV off against 0.38, though 70% of those measured at 0.2 eV or more had the right sign. The works were compared with those of 62 pairs, mostly from liquid drops on ceramics or glass and then raised by 28% (the median by which the solid metals' calculated surface energies exceed their liquids' measured surface tensions), and were 0.76 J/m² too high on average, most of all on nitrides, SiC and diamond, and their differences were worse than predicting none (1.04 against 0.54 J/m²). The dipole is unchecked. Where two metals' barriers were calculated to differ by 0.65 eV or more, the measured difference was typically a third of that, so a ranking of metals is the calculation's, and may not hold in real contacts. The 25 electron barriers that were calculated at 0.6 eV or less, with 1.5 eV or more for holes, were 0.5 eV too low on average. About a fifth of the library was added after this comparison: most of its magnets, ordered alloys and semimetals, every crystal of over 24 atoms, and those with Pr, Nd or a noble gas. Eleven electron barriers with those metals, seven of them Cr's, were then 0.77 eV off, or 0.43 without Cr on BN, which was 2.2 eV too low. Three more were stopped unfinished.", "properties": {"electron barrier": {"bar": "missed, with an error in a change of substrate of 0.63 eV, against a bar of 0.40 and 1.31 for predicting no change", "least_change_taken_as_resolved": "0.65 eV"}, "hole barrier": {"bar": "missed, with an error in a change of substrate of 0.80 eV, against a bar of 0.40 and 1.71 for predicting no change", "least_change_taken_as_resolved": "0.8 eV"}}, "failed": {"a barrier's change between two metals on one substrate": "an error of 0.44 eV, against a bar of 0.40 and 0.38 for predicting no change", "work of separation": "an error in a change of 1.04 J/m², against a bar of 0.45 and 0.54 for predicting no change"}}, "known_limit": "Against measurements of liquid metals on crystals with a gap, this method's works of separation did worse than predicting no change. They are those of ideal, clean faces, and can be many times the measured ones, above all on diamond, SiC and nitrides.", "warnings": ["r²SCAN often makes a magnetic metal's moments too large, as it may MnIr's.", "Nothing tests how far the two crystals would react in time, or whether this interface could be grown. Other faces, endings or oxygen contents can give very different values."], "caution": "Some of these results are doubtful; see the notes after them.", "substrate": {"formula": "CdSe", "space_group": "P6_3mc", "lattice_lengths_A": [4.328, 4.328, 7.049], "face": "(11-20)", "cells_in_the_ending": 1, "outer_planes_before_relaxing": "Cd₂Se₂, Cd₂Se₂ at 2.2 Å", "on_the_relaxed_bare_face": "each element's outermost atom lies at a depth of 0.0 Å for Se and 0.7 Å for Cd", "hse06_gap_eV": 1.46, "r2scan_rvv10_gap_without_spin_orbit_coupling_eV": 1.08, "spin_orbit_coupling_included": true, "bare_ionisation_energy_eV": 6.15, "bare_electron_affinity_eV": 4.69}, "film": {"formula": "MnIr", "space_group": "P4/mmm", "lattice_lengths_A": [2.728, 2.728, 3.598], "face": "(110)", "cells_in_the_ending": 1, "outer_planes_before_relaxing": "MnIr, MnIr at 1.9 Å", "on_the_relaxed_bare_face": "each element's outermost atom lies at a depth of 0.0 Å for Mn and 0.1 Å for Ir", "note": "The lattice lengths are the unstrained crystal's, and the bare levels the strained film's.", "bare_work_function_eV": 4.91}, "fit": "4 cells of MnIr(110) on 1 of CdSe(11-20), with [001] along [0001], in 52.8 Å² and 92 atoms; the film is strained by −2.1% and −2.9% in the plane and +2.7% along its normal", "values": {"electron_barrier_eV": -0.39, "hole_barrier_eV": 1.85, "work_of_separation_J_per_m2": 2.1, "shortest_distance_across_A": 2.5, "interface_dipole_eV": 0.61}, "standard_errors": {"electron_barrier_eV": 0.39, "hole_barrier_eV": 0.39, "interface_dipole_eV": 0.39}, "definitions": {"electron_barrier_eV": "The substrate's conduction edge less the Fermi level.", "hole_barrier_eV": "The Fermi level less the substrate's valence edge.", "work_of_separation_J_per_m2": "The energy to part the interface into two relaxed slabs, with the film still strained.", "shortest_distance_across_A": "The shortest distance between an atom of the substrate and one of the film.", "interface_dipole_eV": "How far joining raises the film's levels against the substrate's, from where a common vacuum level puts them.", "standard_errors": "Rough allowances for tied endings, a field in a slab, charge in r²SCAN's bands or a semimetal's gap on the k-mesh. They aren't statistical, and leave out the method's own error."}, "search": ["the learned potential PET-MAD, with D3's dispersion, relaxed 32 placings, and has a work of separation of 2.03 J/m² for this one", "CdSe ends, before relaxing and in one cell of its face, in Cd₂Se₂, Cd₂Se₂ at 2.2 Å", "MnIr ends, before relaxing and in one cell of its face, in MnIr, MnIr at 1.9 Å", "MnIr's (110) is (100) on the fcc-like axes that are often used for it", "the potential has no spin, and was given V in place of Mn", "in the search, magnetic MnIr kept its bulk's structure throughout"], "other_endings": [], "bonding": "shortest distance across 2.50 Å (Mn–Se, the film's atom first); contacts within 1.17 times their covalent radii and 0.7 Å of both atoms' shortest: Mn–Se 7.6 per nm² at 2.50–2.54 Å, Ir–Se 7.6 per nm² at 2.55–2.57 Å, Mn–Cd 7.6 per nm² at 2.73–2.77 Å, Ir–Cd 7.6 per nm² at 2.76–2.85 Å", "magnetism": ["bulk MnIr is antiferromagnetic, with 3.4 µB on Mn, which came lowest from 6 collinear starts in VASP's r²SCAN before it was relaxed, by 252 meV for each magnetic atom; longer and non-collinear orders weren't tried, and the real crystal's may differ", "in our DFT code's spheres, which differ from VASP's, its magnetic atoms nearest the interface have 3.5 µB on Mn, against 3.8 µB on Mn at the bare face; inside the slab they have 3.3 µB on Mn", "MnIr's cells are counted as magnetic ones, and its slab's moments needn't cancel", "with spins started as in the bulk, the joined cell has 1.1 µB, and its parts 0.4"], "moments_of_the_structures_atoms_bohr_magnetons": [-0.0, -0.0, -0.0, -0.0, -0.0, -0.0, -0.0, -0.0, -0.0, -0.0, -0.0, -0.0, -0.0, -0.0, -0.0, -0.0, -0.0, -0.0, -0.0, -0.0, -0.0, -0.0, -0.0, -0.0, -0.0, -0.0, 0.0, 0.0, 0.0, 0.0, 0.0, 0.0, 0.0, 0.0, 0.0, 0.0, 0.01, 0.01, 0.0, 0.0, 0.0, 0.0, -0.03, -0.03, 0.03, -3.76, 3.45, 0.14, -0.02, -3.26, 3.29, 0.05, -0.1, -3.32, 3.46, 0.12, 0.02, -3.76, 3.45, 0.14, -0.02, -3.26, 3.29, 0.05, -0.07, -3.33, 3.52, 0.11, 0.02, -3.76, 3.45, 0.14, -0.02, -3.26, 3.29, 0.05, -0.07, -3.32, 3.52, 0.12, 0.03, -3.76, 3.45, 0.14, -0.02, -3.26, 3.29, 0.05, -0.1, -3.33, 3.46, 0.11], "structure": {"cell_A": [[7.049, 0.0, 0.0], [0.0, 7.497, 0.0], [0.0, 0.0, 48.0]], "symbols": "Cd Cd Se Se Cd Cd Se Se Cd Cd Se Se Cd Cd Se Se Cd Cd Se Se Cd Cd Se Se Cd Cd Se Se Cd Cd Se Se Cd Cd Se Se Cd Cd Se Se Cd Cd Se Se Ir Mn Mn Ir Ir Mn Mn Ir Ir Mn Mn Ir Ir Mn Mn Ir Ir Mn Mn Ir Ir Mn Mn Ir Ir Mn Mn Ir Ir Mn Mn Ir Ir Mn Mn Ir Ir Mn Mn Ir Ir Mn Mn Ir Ir Mn Mn Ir", "substrate_atoms": 44, "positions_from_the_learned_potential_A": [[6.67, 4.56, 7.7], [3.14, 2.93, 7.7], [4.26, 5.13, 7.0], [0.74, 2.36, 7.0], [7.03, 1.24, 9.24], [3.5, 6.25, 9.24], [4.35, 1.27, 9.34], [0.82, 6.22, 9.34], [7.02, 4.98, 11.52], [3.49, 2.51, 11.52], [4.36, 5.01, 11.45], [0.84, 2.48, 11.45], [7.05, 1.25, 13.64], [3.52, 6.25, 13.64], [4.39, 1.25, 13.64], [0.87, 6.25, 13.64], [7.05, 5.0, 15.8], [3.52, 2.5, 15.8], [4.39, 5.0, 15.8], [0.87, 2.5, 15.8], [7.05, 1.25, 17.97], [3.52, 6.25, 17.97], [4.39, 1.25, 17.97], [0.87, 6.25, 17.97], [7.05, 5.0, 20.13], [3.52, 2.5, 20.13], [4.39, 5.0, 20.13], [0.87, 2.5, 20.13], [7.05, 1.25, 22.3], [3.52, 6.25, 22.3], [4.39, 1.25, 22.3], [0.87, 6.25, 22.3], [7.0, 4.97, 24.37], [3.47, 2.52, 24.37], [4.37, 4.99, 24.51], [0.84, 2.5, 24.51], [7.02, 1.22, 26.6], [3.49, 6.27, 26.6], [4.38, 1.25, 26.52], [0.85, 6.24, 26.53], [0.31, 5.54, 28.93], [3.84, 1.91, 28.93], [3.89, 5.63, 29.29], [0.36, 1.83, 29.29], [0.35, 5.6, 41.0], [5.63, 3.73, 41.0], [5.63, 5.6, 39.02], [0.35, 3.73, 39.02], [0.35, 5.6, 37.03], [5.63, 3.73, 37.03], [5.63, 5.6, 35.05], [0.35, 3.73, 35.05], [0.35, 5.6, 33.07], [5.63, 3.73, 33.07], [5.63, 5.6, 31.09], [0.35, 3.73, 31.09], [0.35, 1.85, 41.0], [5.63, 7.47, 41.0], [5.63, 1.85, 39.02], [0.35, 7.47, 39.02], [0.35, 1.85, 37.03], [5.63, 7.47, 37.03], [5.63, 1.85, 35.05], [0.35, 7.47, 35.05], [0.35, 1.85, 33.07], [5.63, 7.47, 33.07], [5.63, 1.85, 31.09], [0.35, 7.47, 31.09], [3.87, 5.6, 41.0], [2.11, 3.73, 41.0], [2.11, 5.6, 39.02], [3.87, 3.73, 39.02], [3.87, 5.6, 37.03], [2.11, 3.73, 37.03], [2.11, 5.6, 35.05], [3.87, 3.73, 35.05], [3.87, 5.6, 33.07], [2.11, 3.73, 33.07], [2.11, 5.6, 31.09], [3.87, 3.73, 31.09], [3.87, 1.85, 41.0], [2.11, 7.47, 41.0], [2.11, 1.85, 39.02], [3.87, 7.47, 39.02], [3.87, 1.85, 37.03], [2.11, 7.47, 37.03], [2.11, 1.85, 35.05], [3.87, 7.47, 35.05], [3.87, 1.85, 33.07], [2.11, 7.47, 33.07], [2.11, 1.85, 31.09], [3.87, 7.47, 31.09]], "relaxed_positions_A": [[6.67, 4.56, 7.7], [3.14, 2.93, 7.7], [4.26, 5.13, 7.0], [0.74, 2.36, 7.0], [7.03, 1.24, 9.24], [3.5, 6.25, 9.24], [4.35, 1.27, 9.34], [0.82, 6.22, 9.34], [7.02, 4.98, 11.52], [3.49, 2.51, 11.52], [4.36, 5.01, 11.45], [0.84, 2.48, 11.45], [7.05, 1.25, 13.64], [3.52, 6.25, 13.64], [4.39, 1.25, 13.64], [0.87, 6.25, 13.64], [7.05, 5.0, 15.8], [3.52, 2.5, 15.8], [4.39, 5.0, 15.8], [0.87, 2.5, 15.8], [7.05, 1.25, 17.97], [3.52, 6.25, 17.97], [4.39, 1.25, 17.97], [0.87, 6.25, 17.97], [7.05, 5.0, 20.13], [3.52, 2.5, 20.13], [4.39, 5.0, 20.13], [0.87, 2.5, 20.13], [7.05, 1.25, 22.3], [3.52, 6.25, 22.3], [4.39, 1.25, 22.3], [0.87, 6.25, 22.3], [6.99, 4.95, 24.4], [3.46, 2.54, 24.4], [4.36, 5.01, 24.49], [0.83, 2.48, 24.49], [7.04, 1.23, 26.67], [3.52, 6.25, 26.67], [4.39, 1.25, 26.49], [0.87, 6.23, 26.49], [0.34, 5.55, 28.93], [3.86, 1.92, 28.93], [3.93, 5.62, 29.28], [0.4, 1.85, 29.28], [0.37, 5.61, 40.89], [5.66, 3.73, 40.89], [5.66, 5.61, 38.91], [0.37, 3.73, 38.91], [0.37, 5.61, 36.93], [5.66, 3.73, 36.93], [5.66, 5.61, 34.97], [0.37, 3.73, 34.97], [0.37, 5.6, 32.98], [5.66, 3.73, 33.01], [5.68, 5.61, 31.07], [0.37, 3.74, 31.02], [0.37, 1.86, 40.89], [5.66, 7.48, 40.89], [5.66, 1.86, 38.91], [0.37, 7.48, 38.91], [0.37, 1.86, 36.93], [5.66, 7.48, 36.93], [5.65, 1.86, 34.98], [0.37, 7.48, 34.97], [0.37, 1.86, 33.0], [5.66, 7.48, 33.01], [5.64, 1.86, 31.06], [0.37, 7.48, 31.03], [3.9, 5.61, 40.89], [2.13, 3.73, 40.89], [2.13, 5.61, 38.91], [3.9, 3.73, 38.91], [3.9, 5.61, 36.93], [2.13, 3.73, 36.93], [2.13, 5.61, 34.98], [3.9, 3.73, 34.97], [3.9, 5.6, 33.0], [2.13, 3.73, 33.01], [2.11, 5.61, 31.06], [3.89, 3.73, 31.02], [3.9, 1.86, 40.89], [2.13, 7.48, 40.89], [2.13, 1.86, 38.91], [3.9, 7.48, 38.91], [3.9, 1.86, 36.93], [2.13, 7.48, 36.93], [2.14, 1.86, 34.97], [3.9, 7.48, 34.97], [3.9, 1.86, 32.98], [2.13, 7.48, 33.01], [2.16, 1.85, 31.07], [3.9, 7.49, 31.03]], "largest_force_eV_per_A": 0.034}, "notes_on_the_results": {"warnings": ["The Fermi level has reached r²SCAN's own conduction band, whose carriers hold it back, so the barriers are less sure. The edges are read just behind the relaxed atoms.", "A negative barrier's size isn't reliable, since the edges were corrected after the charge had settled, and the k-mesh misses the band's extremum. It means that there is little or no barrier, and that the other is about the gap.", "The crystals have begun to react or mix, and the values include that. These atoms have lost at least half of their shortest bonds to their own crystal, and are bonded to the other: 2 Cd of CdSe (from Se to Mn) and 2 Se of CdSe (from Cd to Mn)."]}, "run_times": ["structure search with the learned potential PET-MAD and D3 (92 atoms): 167 s on 16 vCPUs (AMD EPYC).", "r²SCAN+rVV10 potentials and edges of a bulk crystal in our DFT code (4 atoms): 6 s on 16 vCPUs (AMD EPYC).", "HSE06 band edges of a bulk crystal in our DFT code (4 atoms): 26 s on 16 vCPUs (Intel Xeon).", "r²SCAN+rVV10 relaxation of a slab in our DFT code, 3 runs (44 to 92 atoms): 29 to 703 s each on 16 vCPUs (AMD EPYC, Intel Xeon).", "r²SCAN+rVV10 single point of a slab in our DFT code (92 atoms): 547 s on 60 vCPUs (AMD EPYC).", "r²SCAN+rVV10 single point of a slab in our DFT code, 2 runs (44 to 48 atoms): 61 to 92 s each on 16 vCPUs (AMD EPYC)."]}